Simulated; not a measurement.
{"formula": "K2ThW3O12", "space_group": "R-3m", "property": "band gap", "method": {"name": "HSE06, without phonons or spin–orbit coupling, but for the values that name the coupling", "program": "dft", "known_error": "In our tests on 25 oxides of early transition metals to which it gave 2 to 4 eV, HSE06 missed the measured gap, mostly an edge of absorption, by 0.4 eV on average, and was usually too wide."}, "notes": ["HSE06's band edges were sought on its k-mesh, at points where the ground state's bands lie at or near their edges, and where its own levels pointed to a narrower gap. So a place that symmetry doesn't fix is usually taken from those bands, and is only rough.", "The change that spin–orbit coupling makes to the gap is from HSE06 made self-consistent with it.", "Coordinates of k are in the reciprocal axes of the conventional cell."], "values": {"band_gap_eV": 3.7, "gap_type": "indirect, but nearly direct", "valence_top_at": "zone-boundary point k = (0, 0.5, 1)", "conduction_bottom_at": "near k = (0.33, 0.33, 0)", "least_direct_gap_eV": 3.72, "least_direct_gap_at": "zone-boundary point k = (0, 0, 1.5)", "band_gap_with_spin_orbit_eV": 3.34, "gap_type_with_spin_orbit": "direct, or nearly so", "least_direct_gap_with_spin_orbit_eV": 3.34}, "structure": {"cell": {"a": 7.412, "c": 18.886}, "sites": [["K", "6c", 0, 0, 0.3428], ["Th", "3a", 0, 0, 0], ["W", "9d", 0.5, 0, 0.5], ["O", "18h", 0.1199, 0.8801, 0.175], ["O", "18h", 0.1502, 0.8498, 0.9328]], "relaxed_in": "r²SCAN", "starting_structure": "a guess, made by putting other elements into a known structure and scaling its cell"}, "ground_state": {"method": "r²SCAN", "program": "dft", "energy_above_hull_meV_per_atom": 93, "band_gap_eV": 2.73, "band_gap_with_spin_orbit_eV": 2.39, "magnetic_order": "none"}, "notes_on_the_results": {"notes": ["At their nearest, the two edges' k-points lie 0.28 Å⁻¹ apart."]}, "run_times": {"this_property": ["HSE06 single point with band energies, 2 runs (18 atoms): 24 s (16 k-points, bands at 2 k-points) and 39 s (3×3×3 k-mesh, bands at 4 k-points) on 16 vCPUs (Intel Xeon).", "HSE06+SOC single point with band energies (18 atoms, 16 k-points, bands at 2 k-points): 5.7 min on 16 vCPUs (Intel Xeon).", "Together these used 1.8 vCPU-hours."]}}